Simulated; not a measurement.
{"what": "One Kr atom of 25 eV hits amorphous SiO₂ with 1.4 free OH per nm², along the normal, as an ion from a plasma would", "aimed_at": "point 1 of an evenly scattered sequence", "series": "Other records change one of the energy, the projectile, the angle, the aim and the surface.", "method": "Born–Oppenheimer dynamics on r²SCAN forces from plane-wave PAW DFT in VASP, at a cutoff of 400 eV, with the PAW files O_GW_new, Si_GW, H_GW and Kr_GW, the Γ point, Gaussian smearing of 0.08 eV and no dipole correction. Our script moved the atoms by velocity Verlet, with a varying time step. The slab was relaxed in r²SCAN, to forces of 0.12 eV/Å, and starts at rest, with no thermal or zero-point motion. The Kr arrives as a neutral atom with 25 eV far from the surface, and stands for an ion that has been neutralised on its way in. The atoms at the slab's back are on weak springs, with friction and a mass of at least 16 daltons, so that they take up the shock as a deep solid would. Atoms over 6.8 Å to the side of the first contact have a weaker friction, which takes up what would have spread sideways, unless the projectile has touched them or they're off their sites. Spin-polarised states are tried as atoms come loose. They're also tried every 70 steps while a bond is broken. From 424 fs on, up to 32 more trials come every four steps while a recoil of B, C, N, O, S, Se, Mo or W that has been torn from its bonds has no moment, or has come back with a high spin (when a lower one is tried), and up to 20 of them every ten steps while a bond is broken and there's no spin. A torn recoil counts as loose. If a trial's state is lower, and the atom or group that gains the moment is loose, that gets the difference back as motion, having been pulled back by too high a state. Otherwise the difference is lost. Whatever comes clear of the slab is taken out of the cell, and its energy is corrected for the rest of its way by calculating it and the slab apart. The run ends 60 fs after the last atom had 1 eV or was on its way out, or at a limit of time or steps. It goes on for up to 510 fs after the hardest collision while a halogen, or a projectile heavier than He, is driven in and most of the energy is potential, since it may then rebound. If a bond has changed, an atom other than H is over 2 Å from its place, or the slab has gained or lost an atom, it's then relaxed with its back held, which is a sudden quench.", "surface": "The slab was cut from a glass that the learned potential PET-MAD-S 1.6 quenched from the melt, and that r²SCAN+rVV10 relaxed to zero stress. Its lower part is held, and the cut bonds there are capped with H or OH. That potential chose which silanols to condense, and annealed the top, and r²SCAN+rVV10 then chose among several forms. This is one patch of 1.5 nm² of one glass, whose sites differ from each other and from other patches'. It has strained small rings, and hollows about 5 Å deep. Its two silanols are a vicinal pair, with no hydrogen bond. One top Si is strongly flattened, and may be unusually reactive. For this impact it was repeated sideways, to 2 times the area. The cell is Si₅₈O₁₁₆H₁₆, over 290 Å², and 10.0 Å thick. Here only 38 atoms count as its back, and the rest are free.", "known_errors": "This is one trajectory, and no yield or mean. The first collision changes smoothly with the aim and the energy, but what leaves and what damage stays can change wholly with a shift of a few tenths of an Å, as a real surface's vibrations would bring. The surface is undamaged, where one under a plasma is soon disordered. The electrons stay in their ground state, so an ion's neutralisation energy and any heating of the electrons are left out. Along the part of its path that lies no more than 1 Å outside the slab, Lindhard and Scharff's formula puts the projectile's loss to them at 1.5 eV (6% of its energy), which is only a rough guide for so slow an atom, and ignores the slab's gap, which should lessen it. The usual cells' sizes and frictions were tested with the learned potential NEP89 and a ZBL repulsion, on 780 impacts of Ar at 25 to 75 eV on 13 surfaces, against cells of about 800 to 1,500 atoms, which for the amorphous ones were wider but no deeper. The projectile's fate was the same in 97%, and the energy that it kept differed by a mean 0.4% of the impact's. Where either cell lost an atom off its top, both lost as many in about 70%. The counts of broken bonds differed by 28% of their mean. This sort of impact hasn't been checked against measurements.", "doubts": ["Some of these results are doubtful; see the notes after them."], "depths": "Depths count down from the host's top, which is the highest atom of its own elements in the slab at rest, outside any loose molecule, and are negative above that. Bonds are judged by distance.", "first_atoms_near_the_line_of_flight_in_r²SCAN": [{"atom": "O", "depth_Å": 0.64, "off_the_line_by_Å": 0.34, "bonded_to": "2 Si", "its_shortest_bond_Å": 1.64, "Bader_charge_e": -1.59}, {"atom": "Si", "depth_Å": 1.21, "off_the_line_by_Å": 1.46, "bonded_to": "4 O", "its_shortest_bond_Å": 1.63, "Bader_charge_e": 3.21}, {"atom": "Si", "depth_Å": 1.16, "off_the_line_by_Å": 1.74, "bonded_to": "4 O", "its_shortest_bond_Å": 1.62, "Bader_charge_e": 3.22}, {"atom": "O", "depth_Å": 2.79, "off_the_line_by_Å": 1.17, "bonded_to": "2 Si", "its_shortest_bond_Å": 1.6, "Bader_charge_e": -1.62}], "outcome_in_r²SCAN": "The Kr hasn't left by the end, when it's 1.2 Å beneath the host's top, with 0.9 eV of kinetic energy. Once relaxed it lies 0.6 Å beneath the host's top, 3.11 Å from the nearest H. Nothing leaves within 600 fs. Once relaxed, atoms of the slab that have moved by over 1 Å: 1 H (it began 0.2 Å above the host's top). The furthest move is 1.68 Å. Bonds between its remaining atoms that are broken: none. New ones: none.", "the_trajectory_in_r²SCAN": {"fs": 600, "steps": 400, "the_projectile's_greatest_depth_Å": 3.72, "its_closest_approaches_Å": {"H": 2.81, "O": 1.9, "Si": 2.05}, "greatest_kinetic_energy_of_one_of_the_slab's_atoms_eV": {"O": {"in_the_trajectory": 6.68, "from_a_head-on_collision_of_two_free_atoms": 13.46}, "Si": {"in_the_trajectory": 1.65, "from_a_head-on_collision_of_two_free_atoms": 18.8}, "H": {"in_the_trajectory": 0.3, "from_a_head-on_collision_of_two_free_atoms": 1.17}}, "where_the_energy_is_at_the_end_eV": {"the_motion_of_all_that_left": 0.0, "the_motion_of_all_that_stayed": 5.42, "potential_energy": 2.95, "taken_up_by_friction": 17.77, "lost_by_the_total's_error": -1.14}, "some_steps": {"columns": ["fs", "the projectile's depth, Å", "its kinetic energy, eV", "its nearest atom, Å", "the slab's kinetic energy, eV", "the potential energy, eV"], "rows": [[1.3, -2.81, 25.02, "O 3.46", 0.0, -0.02], [10.3, -2.12, 24.81, "O 2.79", 0.01, 0.17], [19.3, -1.45, 22.8, "O 2.17", 0.18, 1.99], [28.3, -0.85, 15.56, "O 1.90", 3.42, 6.01], [29.8, -0.76, 14.22, "O 1.92", 4.49, 6.28], [43.2, -0.12, 7.71, "Si 2.10", 7.33, 9.95], [59.7, 0.46, 4.79, "Si 2.13", 7.26, 12.94], [79.2, 0.99, 4.34, "Si 2.33", 6.48, 14.06], [149.7, 2.4, 6.21, "O 3.32", 8.82, 8.06], [250.2, 3.68, 0.08, "O 2.64", 8.49, 10.53], [398.7, 2.79, 1.39, "O 2.75", 6.12, 5.4], [560.7, 1.46, 0.9, "H 2.84", 4.39, 3.78]]}}, "the_hardest_collision": {"about": "The step with the greatest force on the projectile, before anything had left. Its potential energy counts from the slab at rest and the projectile far away, and is a single point in each method on r²SCAN's structures.", "fs": 28.3, "depth_Å": -0.85, "nearest_atom": "O", "distance_Å": 1.9, "r²SCAN_force_eV_per_Å": 16.3, "the_projectile's_kinetic_energy_eV": 15.56, "potential_energy_eV": {"r²SCAN": 6.01, "r²SCAN+rVV10": 5.88, "PBEsol": 5.63, "RPBE": 6.48}, "the_methods'_spread": "0.85 eV, which is 3% of the impact's energy"}, "afterwards": {"about": "The slab was relaxed in r²SCAN to forces of 0.05 eV/Å, which can leave a few tenths of an eV of strain. The lasting energy is that of this slab over the untouched slab's and the free projectile's. The other methods' are single points on r²SCAN's structures.", "lasting_energy_eV (negative is downhill)": {"r²SCAN": -0.1, "r²SCAN+rVV10": -0.23, "PBEsol": -0.02, "RPBE": 0.08}, "methods_on_its_sign": "too near zero to tell", "starting_places_with_no_like_atom_within_1_Å": "1 H", "the_projectile's_place": "-3.54 0.82 -0.56", "the_furthest_moves_of_over_1_Å": ["H from -7.87 0.26 0.15 to -6.53 1.27 0.15"]}, "starting_structure": {"about": "36 atoms at and beneath the first contact, relaxed in r²SCAN. All places are in Cartesian Å, with x and y from the aim, and z from the host's top. The line of flight crosses x = y = 0 at z = 2.08.", "cell": [[11.864, 12.041, 0.0], [-12.232, 12.041, 0.0], [0.0, 0.0, 24.0]], "r²SCAN_gap_on_these_k-points_eV": 5.86, "atoms": ["H 4.17 0.26 0.15", "O 4.64 1.09 0.00", "O -0.26 2.53 -0.36", "H -0.20 3.49 -0.50", "O 4.70 3.59 -0.55", "O 0.34 0.05 -0.64", "O 1.33 -2.35 -0.69", "O 2.31 2.00 -0.81", "Si 3.93 2.18 -0.97", "O -1.27 -2.51 -0.99", "O -2.42 -5.01 -1.08", "Si 0.76 1.56 -1.16", "Si 0.03 -1.46 -1.21", "O 2.95 -4.78 -1.60", "O 0.35 -4.40 -1.65", "Si 1.81 -3.58 -1.69", "Si -1.27 -4.01 -1.71", "O 4.24 1.94 -2.58", "O 2.66 -2.59 -2.70", "O -0.20 -1.15 -2.79", "O 0.59 1.72 -2.79", "O -1.62 -4.15 -3.35", "O -1.20 3.53 -3.41", "Si 0.19 2.83 -3.90", "Si -2.58 4.18 -3.97", "O 1.39 3.92 -3.98", "Si 2.94 -1.91 -4.14", "O 4.29 -1.02 -4.16", "O 0.57 -3.23 -4.20", "Si 0.23 -1.64 -4.25", "Si -0.39 -4.51 -4.36", "O -3.61 2.99 -4.38", "O 1.67 -0.95 -4.55", "O -0.95 -1.48 -5.32", "O -0.01 2.28 -5.41", "O -3.10 -0.32 -6.02"]}, "notes_on_the_results": {"doubts": ["The total energy rose by up to 1.14 eV (5% of the impact's energy).", "The run reached its limit of steps at 600 fs, while an atom was still fast or loose or might rebound, so more might yet have happened."]}, "run_times": ["r²SCAN relaxation in VASP, 2 runs (190 atoms): 3,736 to 6,048 s each on 32 vCPUs (Intel Xeon).", "single points of a free atom or molecule in VASP, in several spin states (r²SCAN) (1 atoms): 33 s on 16 vCPUs (AMD EPYC).", "a leg of a r²SCAN trajectory in VASP, 6 runs (191 atoms): 5,050 to 7,335 s each on 32 vCPUs (AMD EPYC, Intel Xeon).", "single points in VASP (r²SCAN, r²SCAN+rVV10, PBEsol, RPBE), 3 runs (190 to 191 atoms): 515 to 1,255 s each on 32 vCPUs (AMD EPYC, Intel Xeon).", "single points of a free atom or molecule in VASP, in several spin states (r²SCAN, r²SCAN+rVV10, PBEsol, RPBE) (1 atoms): 46 s on 16 vCPUs (AMD EPYC).", "r²SCAN relaxation in VASP, after an impact (191 atoms): 5,644 s on 32 vCPUs (Intel Xeon).", "r²SCAN single point in VASP, with Bader's charges by critic2 (190 atoms): 335 s on 32 vCPUs (AMD EPYC)."]}